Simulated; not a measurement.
{"reaction": "Nb(N(CH3)2)5 + HCOOH → Nb(N(CH3)2)4(HCOO) + HN(CH3)2", "what": "Protolysis in the gas: the HCOO of HCOOH takes the place of N(CH3)2 on Nb, and that leaves with its H.", "abbreviations": {"HCOO": "formate"}, "about": "One reaction of two uncharged molecules in the gas. The first is a precursor for atomic layer or chemical vapour deposition, a fragment of one or the product of its earlier exchanges, and the other a co-reactant, etchant, by-product or radical that it may meet. Such reactions run where doses overlap, and are only analogues of those on a surface. The reaction was listed by rule, so the same pair may react faster in another way, and its molecules may never have been made. Each is taken as a monomer, though some, such as BH3 and many of Al's, dimerise. Formulas show which atoms are joined, and no multiple bonds.", "method": {"program": "PySCF 2.15.1, in Gaussian basis sets with density fitting. Elements beyond Kr have scalar-relativistic core potentials, and lighter ones no relativity.", "search": "The learned potential OrbMol-v2 searched each molecule's shapes, conformers and spins. It sought the path from random guesses with the bonds half made, and by drawing the free molecules together, and followed each saddle down on both sides. Isomers of one complex are taken to interconvert freely.", "structures": "The lowest few forms of each molecule and the lowest path's saddles were relaxed in ωB97X-D3(BJ), in def2-TZVP with def2-SVP on C and H. So were that path's intermediates, and the reactants' complex and the deepest one where the potential binds them by over 34 kJ/mol, in one whole spin. That functional also gave the harmonic vibrations (by finite differences), the dipoles, the Mayer bond orders and the Hirshfeld charges, whose free atoms are spherical, spin-restricted Hartree–Fock ones.", "energies": "Single points on those structures in def2-TZVPD, with no counterpoise correction. ωB97M-V is the main method, and each molecule has the spin that is lowest in it. Open shells are unrestricted, and so is a singlet saddle, pair's complex or molecule with a partly filled d shell, where ωB97X-D3(BJ) finds that lower. Those states were tested for stability only in that functional, from which the others start. The d⁰ molecules of Cr, Ru and Os were tested too, unless a doubt says otherwise, but are taken as open shells only where all four functionals prefer that by 8 kJ/mol or more, since exact exchange favours it. Other singlet molecules are restricted and untested. r²SCAN has no exact exchange, and usually puts barriers too low. Spin–orbit coupling is left out, but for the levels of free O, OH and halogen atoms, which are from separate first-order PBE0 runs in our DFT code.", "thermal_terms": "Ideal gases at 1 bar, of rigid rotors with unscaled harmonic vibrations, each in one conformer. The entropy of modes under about 100 cm⁻¹ is damped by Grimme's formula. All the methods share these terms.", "rates": "Transition-state theory from the free reactants over each saddle, with Eckart's tunnelling. That is in series with their meeting, as hard spheres 5 Å across, and with the products' parting, by detailed balance with such a meeting (or for a single product, with its falling apart at kT/h). They're forward rates, in the limit of high pressure, with any complex in a steady state. An error of 10 kJ/mol changes one eightfold at 300 °C. The shared entropies' error can be tenfold too, and isn't in the spread."}, "known_errors": ["Against measurements on small molecules, ωB97M-V missed three of our five marks. Its reaction enthalpies are off by 7 kJ/mol on average (8%) in 27 cases with no transition metal, which passed, and by 20 (24%) in 14 with one, which missed. Its 16 rates of abstraction are off threefold on average, which passed. Its 12 other rates are off twentyfold, and their changes between like cases by 106%, which missed. The worst are its only two of transition metals: Ti(NMe2)4 with NH3 is ten million times too slow, for no known reason, and Fe(CO)4 with H2, which changes spin, 20,000 times too fast. Its 20 activation energies are off by 7 kJ/mol (42%), which missed. In that order CCSD(T), which lacks that Ti case, is off by 6%, 16%, elevenfold, eightfold and 21%. Four more cases have no calculated rate. Nearly all the rates are of silanes and germanes, and none is of Mo, W, Ru, Rh or Ir, nor of an exchange between centres, a silylation, an addition to an oxo or a transfer of O.", "In 47 random cases with a rate, most of them small, a separate search from other random starts gave one over ten times higher in 1 (2%), by 300,000 times, and over ten times lower in 2.", "DFT refines only the potential's lowest saddle for a stage, unless that fails. "], "molecules": {"Nb(N(CH3)2)5": {"spin": "singlet", "reacting_bonds": ["Nb–N 2.03 Å, order 0.93"], "charges_e": ["Nb +0.85"], "dipole_D": 0.55, "symmetry_number": 2}, "HCOOH": {"spin": "singlet", "reacting_bonds": ["H–O 0.97 Å, order 0.95"], "dipole_D": 1.52, "symmetry_number": 1}, "Nb(N(CH3)2)4(HCOO)": {"spin": "singlet", "reacting_bonds": ["Nb–O 2.21 Å, order 0.53; summed over that group's 2 donor atoms, 0.95"], "charges_e": ["Nb +0.85"], "dipole_D": 1.84, "symmetry_number": 1}, "HN(CH3)2": {"spin": "singlet", "reacting_bonds": ["H–N 1.01 Å, order 0.98"], "dipole_D": 1.07, "symmetry_number": 1}}, "reaction_enthalpy_at_298_K_kJ_mol": {"ωB97M-V": -98.6, "PW6B95-D3(BJ)": -94.4, "PBE0-D3(BJ)": -89.5, "r²SCAN-D4": -102.2, "range": "12.7 kJ/mol, 13% of their mean size", "signs": "agree"}, "of_which_zero_point_kJ_mol": 3.6, "reaction_entropy_at_298_K_J_mol_K": 11.2, "ωB97M-V_reaction_free_energy_at_1_bar_kJ_mol": {"100 °C": -102.7, "200 °C": -103.6, "300 °C": -104.4, "400 °C": -105.2}, "paths": [{"whole_spin": "singlet", "tries": 100, "path": "The lowest found. A lower one may exist.", "stages": [{"no_barrier": "On the potential the free reactants can fall together into the products' complex with no barrier. ωB97X-D3(BJ) single points at 23 places on that approach, from +7 to -142 kJ/mol over those molecules in their lowest spins, show none over 4 kJ/mol, though one between two of them wouldn't show, and that functional and basis tend to bind more than ωB97M-V does."}], "lowest_complexes_found": [{"what": "the products' complex", "enthalpy_over_the_free_reactants_at_298_K_kJ_mol": {"ωB97M-V": -135.0, "PW6B95-D3(BJ)": -131.5, "PBE0-D3(BJ)": -122.4, "r²SCAN-D4": -132.6, "range": "12.6 kJ/mol, 10% of their mean size", "signs": "agree"}, "entropy_at_298_K_J_mol_K": -190.0, "parting": ["Nb–N 2.47 Å, order 0.32", "H–O 1.89 Å, order 0.11"], "forming": ["Nb–O 2.12 Å, order 0.49; summed over that group's 2 donor atoms, 0.52", "H–N 1.03 Å, order 0.90"], "charge_on_the_first_reactants_atoms_e": 0.24}, {"what": "the reactants' complex", "enthalpy_over_the_free_reactants_at_298_K_kJ_mol": {"ωB97M-V": -40.7, "PW6B95-D3(BJ)": -37.0, "PBE0-D3(BJ)": -42.6, "r²SCAN-D4": -46.6, "range": "9.6 kJ/mol, 23% of their mean size", "signs": "agree"}, "entropy_at_298_K_J_mol_K": -170.0, "parting": ["Nb–N 2.18 Å, order 0.57", "H–O 1.06 Å, order 0.75"], "forming": ["Nb–O 3.62 Å, order 0.05; summed over that group's 2 donor atoms, 0.07", "H–N 1.57 Å, order 0.19"], "charge_on_the_first_reactants_atoms_e": 0.14}]}], "rates": {"no_saddle": "The methods enter only by the reaction's free energy, so their agreement says nothing of the rate's error.", "°C": [100, 200, 300, 400], "log10_rate_constant_cm3_per_molecule_and_s": {"hard spheres": [-9.5, -9.4, -9.4, -9.3]}, "ωB97M-V_log10_chance_per_collision": [0.0, 0.0, 0.0, 0.0], "ωB97M-V_limited_at_300_°C_by": "the reactants' meeting, so this is only a ceiling, and the need to line up can make the real rate far lower"}, "run_times": ["search over shapes, conformers and spins, with the learned potential OrbMol-v2, 2 runs (41 to 46 atoms): 304 to 343 s each on 16 vCPUs (AMD EPYC).", "ωB97X-D3(BJ) relaxations and vibrations, and single points in four functionals, in PySCF, 2 runs (41 to 46 atoms): 6,097 to 6,628 s each on 32 vCPUs (AMD EPYC).", "search over shapes, conformers and spins, with the learned potential OrbMol-v2, 2 runs (5 to 10 atoms): 21 to 25 s each on 4 vCPUs (AMD EPYC).", "ωB97X-D3(BJ) relaxations and vibrations, and single points in four functionals, in PySCF, 2 runs (5 to 10 atoms): 63 to 95 s each on 4 vCPUs (AMD EPYC).", "search for a reaction's path, with the learned potential OrbMol-v2 (51 atoms): 3,301 s on 16 vCPUs (Intel Xeon).", "ωB97X-D3(BJ) single points along a path, in PySCF (51 atoms): 1,810 s on 32 vCPUs (AMD EPYC).", "ωB97X-D3(BJ) relaxation of a complex, its vibrations, and single points in four functionals, in PySCF, 2 runs (51 atoms): 17,339 to 27,411 s each on 32 vCPUs (AMD EPYC)."]}